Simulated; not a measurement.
{"reaction": "AlH(CH3)2 + CH3C(O)OH → Al(CH3C(O)O)(CH3)2 + H2", "what": "Protolysis in the gas: the CH3C(O)O of CH3C(O)OH takes the place of H on Al, and that leaves with its H.", "abbreviations": {"CH3C(O)O": "acetate"}, "about": "One reaction of two uncharged molecules in the gas. The first is a precursor for atomic layer or chemical vapour deposition, a fragment of one or the product of its earlier exchanges, and the other a co-reactant, etchant, by-product or radical that it may meet. Such reactions run where doses overlap, and are only analogues of those on a surface. The reaction was listed by rule, so the same pair may react faster in another way, and its molecules may never have been made. Each is taken as a monomer, though some, such as BH3 and many of Al's, dimerise. Formulas show which atoms are joined, and no multiple bonds.", "method": {"program": "PySCF 2.15.1, in Gaussian basis sets with density fitting. Elements beyond Kr have scalar-relativistic core potentials, and lighter ones no relativity.", "search": "The learned potential OrbMol-v2 searched each molecule's shapes, conformers and spins. It sought the path from random guesses with the bonds half made, and by drawing the free molecules together, and followed each saddle down on both sides. Isomers of one complex are taken to interconvert freely.", "structures": "The lowest few forms of each molecule and the lowest path's saddles were relaxed in ωB97X-D3(BJ), in def2-TZVP with def2-SVP on C and H. So were that path's intermediates, and the reactants' complex and the deepest one where the potential binds them by over 34 kJ/mol, in one whole spin. That functional also gave the harmonic vibrations (by finite differences), the dipoles, the Mayer bond orders and the Hirshfeld charges, whose free atoms are spherical, spin-restricted Hartree–Fock ones.", "energies": "Single points on those structures in def2-TZVPD, with no counterpoise correction. ωB97M-V is the main method, and each molecule has the spin that is lowest in it. Open shells are unrestricted, and so is a singlet saddle, pair's complex or molecule with a partly filled d shell, where ωB97X-D3(BJ) finds that lower. Those states were tested for stability only in that functional, from which the others start. The d⁰ molecules of Cr, Ru and Os were tested too, unless a doubt says otherwise, but are taken as open shells only where all four functionals prefer that by 8 kJ/mol or more, since exact exchange favours it. Other singlet molecules are restricted and untested. r²SCAN has no exact exchange, and usually puts barriers too low. Spin–orbit coupling is left out, but for the levels of free O, OH and halogen atoms, which are from separate first-order PBE0 runs in our DFT code.", "CCSD(T)": "On restricted Hartree–Fock orbitals with a frozen core, in def2-TZVPP, plus MP2's change on going to def2-QZVPP. It isn't extrapolated to a complete basis. Transition metals' outer s and p shells, and the d shells of Ga to Br and In to I, are correlated in these valence bases with no counterpoise correction, which overbinds their saddles and complexes (by up to 26 kJ/mol, or 39%, in a few tests in MP2).", "thermal_terms": "Ideal gases at 1 bar, of rigid rotors with unscaled harmonic vibrations, each in one conformer. The entropy of modes under about 100 cm⁻¹ is damped by Grimme's formula. All the methods share these terms.", "rates": "Transition-state theory from the free reactants over each saddle, with Eckart's tunnelling. That is in series with their meeting, as hard spheres 5 Å across, and with the products' parting, by detailed balance with such a meeting (or for a single product, with its falling apart at kT/h). They're forward rates, in the limit of high pressure, with any complex in a steady state. An error of 10 kJ/mol changes one eightfold at 300 °C. The shared entropies' error can be tenfold too, and isn't in the spread."}, "known_errors": ["Against measurements on small molecules, ωB97M-V missed three of our five marks. Its reaction enthalpies are off by 7 kJ/mol on average (8%) in 27 cases with no transition metal, which passed, and by 20 (24%) in 14 with one, which missed. Its 16 rates of abstraction are off threefold on average, which passed. Its 12 other rates are off twentyfold, and their changes between like cases by 106%, which missed. The worst are its only two of transition metals: Ti(NMe2)4 with NH3 is ten million times too slow, for no known reason, and Fe(CO)4 with H2, which changes spin, 20,000 times too fast. Its 20 activation energies are off by 7 kJ/mol (42%), which missed. In that order CCSD(T), which lacks that Ti case, is off by 6%, 16%, elevenfold, eightfold and 21%. Four more cases have no calculated rate. Nearly all the rates are of silanes and germanes, and none is of Mo, W, Ru, Rh or Ir, nor of an exchange between centres, a silylation, an addition to an oxo or a transfer of O.", "In 47 random cases with a rate, most of them small, a separate search from other random starts gave one over ten times higher in 1 (2%), by 300,000 times, and over ten times lower in 2.", "DFT refines only the potential's lowest saddle for a stage, unless that fails. "], "molecules": {"AlH(CH3)2": {"spin": "singlet", "reacting_bonds": ["Al–H 1.59 Å, order 0.94"], "charges_e": ["Al +0.55"], "dipole_D": 0.75, "symmetry_number": 2}, "CH3C(O)OH": {"spin": "singlet", "reacting_bonds": ["H–O 0.97 Å, order 0.95"], "dipole_D": 1.77, "symmetry_number": 1}, "Al(CH3C(O)O)(CH3)2": {"spin": "singlet", "reacting_bonds": ["Al–O 1.92 Å, order 0.60; summed over that group's 2 donor atoms, 1.21"], "charges_e": ["Al +0.55"], "dipole_D": 2.22, "symmetry_number": 2}, "H2": {"spin": "singlet", "reacting_bonds": ["H–H 0.76 Å, order 1.00"], "dipole_D": 0.0, "symmetry_number": 2}}, "reaction_enthalpy_at_298_K_kJ_mol": {"ωB97M-V": -208.2, "PW6B95-D3(BJ)": -210.2, "PBE0-D3(BJ)": -201.6, "r²SCAN-D4": -217.0, "CCSD(T)": -211.3, "range": "15.4 kJ/mol, 7% of their mean size", "signs": "agree"}, "of_which_zero_point_kJ_mol": -13.6, "reaction_entropy_at_298_K_J_mol_K": -67.9, "ωB97M-V_reaction_free_energy_at_1_bar_kJ_mol": {"100 °C": -182.9, "200 °C": -176.5, "300 °C": -170.3, "400 °C": -164.4}, "paths": [{"whole_spin": "singlet", "tries": 64, "path": "The lowest found. A lower one may exist.", "stages": [{"saddle_between": "the reactants' complex and the products' complex, by descents on the potential, whose saddle is like this one", "imaginary_mode_cm-1": "883i", "enthalpy_over_the_free_reactants_at_298_K_kJ_mol": {"ωB97M-V": -112.8, "PW6B95-D3(BJ)": -115.5, "PBE0-D3(BJ)": -123.6, "r²SCAN-D4": -136.2, "CCSD(T)": -111.9, "range": "24.3 kJ/mol, 20% of their mean size", "signs": "agree"}, "of_which_zero_point_kJ_mol": -1.9, "entropy_at_298_K_J_mol_K": -181.3, "parting": ["Al–H 1.74 Å, order 0.50", "H–O 1.23 Å, order 0.43"], "forming": ["Al–O 1.87 Å, order 0.65; summed over that group's 2 donor atoms, 0.68", "H–H 1.02 Å, order 0.45"], "other_bonds_between_the_two": ["Al–H 2.18 Å, order 0.15"], "charge_on_the_first_reactants_atoms_e": -0.02, "structure_Å": "Al 0.00 0.00 0.00; C 1.58 0.10 1.14; H 1.78 -0.84 1.67; H 1.47 0.89 1.91; H 2.49 0.35 0.56; C -0.67 1.43 -1.14; H 0.09 1.75 -1.88; H -1.57 1.12 -1.71; H -0.95 2.32 -0.55; H 0.18 -1.42 -1.00; C -3.07 -2.26 1.68; H -3.30 -3.32 1.54; H -2.84 -2.04 2.73; H -3.95 -1.65 1.40; C -1.92 -1.83 0.82; O -1.42 -0.68 1.01; O -1.48 -2.62 -0.07; H -0.56 -2.01 -0.62"}], "lowest_complexes_found": [{"what": "the reactants' complex", "enthalpy_over_the_free_reactants_at_298_K_kJ_mol": {"ωB97M-V": -112.4, "PW6B95-D3(BJ)": -113.1, "PBE0-D3(BJ)": -118.8, "r²SCAN-D4": -125.8, "range": "13.4 kJ/mol, 11% of their mean size", "signs": "agree"}, "entropy_at_298_K_J_mol_K": -176.1, "parting": ["Al–H 1.67 Å, order 0.72", "H–O 1.03 Å, order 0.77"], "forming": ["Al–O 1.94 Å, order 0.52", "H–H 1.37 Å, order 0.22"], "charge_on_the_first_reactants_atoms_e": -0.17}]}], "rates": {"°C": [100, 200, 300, 400], "log10_rate_constant_cm3_per_molecule_and_s": {"ωB97M-V": [-9.4, -9.3, -9.3, -9.3], "PW6B95-D3(BJ)": [-9.4, -9.3, -9.3, -9.3], "PBE0-D3(BJ)": [-9.4, -9.3, -9.3, -9.3], "r²SCAN-D4": [-9.4, -9.3, -9.3, -9.3], "CCSD(T)": [-9.4, -9.3, -9.3, -9.3], "range": [0.0, 0.0, 0.0, 0.0]}, "ωB97M-V_log10_chance_per_collision": [0.0, 0.0, 0.0, 0.0], "ωB97M-V_limited_at_300_°C_by": "the reactants' meeting, so this is only a ceiling, and the need to line up can make the real rate far lower", "ωB97M-V_tunnelling_factor_at_the_highest_saddle": [1.0, 1.0, 1.0, 1.0]}, "doubts": ["Some of these results are doubtful; see the notes after them."], "notes_on_the_results": {"doubts": ["Its highest saddle lies below the free reactants in electronic energy, where transition-state theory overstates the rate. No barrier was sought on the way into the complex before it."]}, "run_times": ["search over shapes, conformers and spins, with the learned potential OrbMol-v2, 4 runs (2 to 16 atoms): 12 to 50 s each on 4 vCPUs (AMD EPYC, Intel Xeon).", "ωB97X-D3(BJ) relaxations and vibrations, and single points in four functionals, in PySCF, 3 runs (2 to 10 atoms): 8 to 142 s each on 4 vCPUs (AMD EPYC).", "ωB97X-D3(BJ) relaxations and vibrations, and single points in four functionals, in PySCF (16 atoms): 766 s on 8 vCPUs (Intel Xeon).", "search for a reaction's path, with the learned potential OrbMol-v2 (18 atoms): 438 s on 16 vCPUs (AMD EPYC).", "ωB97X-D3(BJ) saddle search and vibrations, and single points in four functionals, in PySCF (18 atoms): 1,224 s on 8 vCPUs (Intel Xeon).", "ωB97X-D3(BJ) relaxation of a complex, its vibrations, and single points in four functionals, in PySCF (18 atoms): 1,211 s on 8 vCPUs (AMD EPYC).", "CCSD(T) in a triple-zeta basis, and MP2 in that and a quadruple-zeta one, in PySCF, 2 runs (16 to 18 atoms): 1,640 to 2,477 s each on 16 vCPUs (AMD EPYC).", "CCSD(T) in a triple-zeta basis, and MP2 in that and a quadruple-zeta one, in PySCF, 2 runs (2 to 10 atoms): 4 to 158 s each on 4 vCPUs (AMD EPYC).", "CCSD(T) in a triple-zeta basis, and MP2 in that and a quadruple-zeta one, in PySCF (8 atoms): 94 s on 8 vCPUs (AMD EPYC)."]}